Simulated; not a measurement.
{"property": "nucleation of a metal on a surface: a small cluster, flat against heaped", "metal": "Ag", "atoms": 4, "substrate": "bare monoclinic HfO₂(-111)", "series": ["Ag clusters on bare monoclinic HfO₂(-111), by the number of atoms", "Clusters of 4 atoms on bare monoclinic HfO₂(-111), by the metal", "Clusters of 4 Ag atoms, by the substrate"], "slab": "The slab was cut from the bulk crystal, with 3 trilayers, of which the lowest is held. Its back is bare and relaxed. Its cell has 108 atoms.", "method": "Plane-wave PAW DFT, with a dipole correction, a 2×2 k-mesh and 0.03 eV of Gaussian smearing, from which the energies are extrapolated to none. r²SCAN+rVV10 (cutoff 570 eV) chose the structures. PBEsol (510 eV) and rev-vdW-DF2 (510 eV) relaxed those again wherever they give a value, with no wider search. All are on r²SCAN+rVV10's lattice. HSE06+D3(BJ) (510 eV) gives single points on r²SCAN+rVV10's structures. In the DFT code each final energy had a search for lower electronic states with collinear spins, which doesn't try every magnetic order. There is no spin–orbit, zero-point or thermal term, and no vibrations were calculated. The free atom is in each method's lowest state, which needn't be the real atom's.", "search": "The learned potentials PET-MAD-S v1.6.0 and PET-OMat-S v1.0.0 (with D3) and a third one relaxed 450 random, grown and altered starts, and any that split or came within 4.3 Å of its periodic image was dropped. r²SCAN+rVV10 at 450 eV on a 1×1 k-mesh shifted off Γ began to relax 21 of their low structures, and went on with 8, of which 4 had the full settings. A potential also chose some of the relaxations' steps, but every structure here ends on DFT's own forces (at most 0.06 eV/Å, or 0.08 in the other relaxed methods).", "definitions": "A cluster is heaped if an atom sits on top of others, or stands over 1.2 Å above one and clearly further from the slab, so an upright one counts. Any other is called flat, and can be tilted, puckered or even three-dimensional. Either may be a saddle. One under which a bond of the slab has parted counts apart, as reacted. Reactions, alloying and defects weren't searched for. But for their difference, the energies are of the lower of flat and heaped, and a positive binding is a gain.", "known_errors": "This method missed our own marks against measurements. In r²SCAN+rVV10, dimers' binding on metals had a median error of 47% (0.09 eV; always guessing the measured median gives 34%), too strong in 6 of 14, with the right sign in 10 of 11 changes over 0.1 eV. Lone atoms' binding, nearly all on metals, had a median error of 26% (0.53 eV; always guessing the measured median gives 15%), too strong in 21 of 26, with the right sign in 48 of 62 changes over 0.1 eV. Whether the flat cluster of six is the lower gave the observed wetting in 50 of 59 pairs, and wrongly said 'wets' in 9 and 'does not wet' in 0, while guessing that metals alone are wetted gets 50. No nitride, silica or passivated face was among these. A search of twice the effort from another seed, on 25 random pairs of this sort, ended over 0.1 eV lower for 8 of 129 structures and as much higher for 1 (by at most 1.2 eV, or 11% of that one's binding against free atoms). It found 6 forms that the first hadn't, and missed 3. With a denser mesh (and a metal one layer thicker) or a wider sheet, the binding per atom of 12 clusters of four against free atoms moved by at most 0.09 eV (2%). Heaped less flat moved by at most 0.11 eV (10% of its mean size), but for one case whose new search missed the lowest heap, by 2.0 eV.", "energies_eV": {"heaped less flat, for the whole cluster (positive if flat is lower)": {"r²SCAN+rVV10": 0.25, "PBEsol": 0.14, "rev-vdW-DF2": 0.12, "HSE06+D3(BJ)": 0.18}, "binding per atom, against lone adatoms": {"r²SCAN+rVV10": 1.0, "PBEsol": 1.11, "rev-vdW-DF2": 1.01, "HSE06+D3(BJ)": 1.0}, "binding of the last atom, against a lone adatom": {"r²SCAN+rVV10": 1.55, "PBEsol": 1.69, "rev-vdW-DF2": 1.6}, "energy per atom over the bulk metal": {"r²SCAN+rVV10": 1.19, "PBEsol": 1.21, "rev-vdW-DF2": 1.06}, "binding per atom, against free atoms": {"r²SCAN+rVV10": 1.98, "PBEsol": 1.88, "rev-vdW-DF2": 1.7, "HSE06+D3(BJ)": 1.81}, "binding against two clusters, of 2 and 2 atoms": {"r²SCAN+rVV10": 0.62, "PBEsol": 0.66, "rev-vdW-DF2": 0.47, "HSE06+D3(BJ)": 0.53}}, "agreement_on_the_sign": {"heaped less flat, for the whole cluster (positive if flat is lower)": "all 4 methods agree", "binding per atom, against lone adatoms": "all 4 methods agree"}, "structures_in_r²SCAN+rVV10": {"surface_cell_ang": [[11.87, 0.0], [-4.94, 11.03]], "flat": {"shape": "planar", "raised_atoms": 0, "distances_between_neighbours_ang": [2.59, 2.61, 2.73, 2.78], "each_atom's_nearest_in_the_slab_ang": ["O 2.25", "O 2.63, Hf 3.01", "O 2.74, Hf 3.09", "O 2.39"], "heights_over_the_clean_slab's_highest_atom_but_H_ang": [1.41, 1.79, 1.59, 1.06], "largest_move_of_a_slab_atom_but_H_ang": 0.42, "bader_charge_e": 0.09, "atoms'_Hirshfeld_moments_muB": [0.0, 0.0, 0.0, 0.0], "moment_of_the_cell_muB": 0.0, "highest_filled_and_lowest_empty_level_on_the_mesh_from_the_vacuum_eV": [-4.96, -2.78], "binding_within_the_cluster_lifted_off_and_frozen_eV": 4.71, "binding_of_that_frozen_cluster_to_the_slab_eV": 3.23, "distance_to_its_periodic_image_ang": 6.9, "atoms_from_its_middle_ang": ["Ag 2.09 -0.47 -0.06", "Ag 0.28 -2.31 0.33", "Ag -0.57 0.28 0.13", "Ag -1.80 2.50 -0.40"], "nearest_slab_atoms_ang": ["O 3.13 0.96 -1.44", "O -2.46 4.54 -1.46", "O -0.19 -3.66 -1.88", "O 0.60 0.00 -2.33", "O -2.65 2.25 -3.01", "Hf -1.33 3.86 -3.00", "O 3.05 -1.48 -2.68", "Hf 1.03 -2.06 -2.58", "O 0.52 3.82 -1.96", "Hf -1.44 0.45 -2.83", "Hf 1.62 1.93 -2.41"]}, "heaped": {"shape": "planar", "raised_atoms": 1, "distances_between_neighbours_ang": [2.57, 2.59, 2.7, 2.71], "each_atom's_nearest_in_the_slab_ang": ["O 2.19", "O 3.07, Hf 3.14, O 3.52", "O 2.23", "O 3.61"], "heights_over_the_clean_slab's_highest_atom_but_H_ang": [1.65, 1.7, 1.14, 2.96], "largest_move_of_a_slab_atom_but_H_ang": 0.28, "bader_charge_e": 0.08, "atoms'_Hirshfeld_moments_muB": [0.0, 0.0, 0.0, 0.0], "moment_of_the_cell_muB": 0.0, "highest_filled_and_lowest_empty_level_on_the_mesh_from_the_vacuum_eV": [-4.66, -2.72], "binding_within_the_cluster_lifted_off_and_frozen_eV": 4.74, "binding_of_that_frozen_cluster_to_the_slab_eV": 2.95, "distance_to_its_periodic_image_ang": 8.4, "atoms_from_its_middle_ang": ["Ag -0.38 2.13 -0.21", "Ag -0.02 -0.55 -0.16", "Ag -1.23 -2.75 -0.72", "Ag 1.63 1.16 1.10"], "nearest_slab_atoms_ang": ["O -1.59 2.96 -1.84", "O -2.28 -4.36 -1.85", "O 1.33 2.09 -2.38", "O -2.59 -1.88 -3.07", "Hf -0.59 -1.31 -3.16", "O 1.44 -1.75 -2.58", "Hf -0.51 2.11 -3.38", "O -0.19 -3.30 -3.78"]}}, "states_in_HSE06+D3(BJ)": {"flat": {"moment_of_the_cell_muB": 0.0, "highest_filled_and_lowest_empty_level_on_the_mesh_from_the_vacuum_eV": [-5.02, -2.41]}, "heaped": {"moment_of_the_cell_muB": 0.0, "highest_filled_and_lowest_empty_level_on_the_mesh_from_the_vacuum_eV": [-4.71, -2.4]}, "clean slab": {"band_edges_from_the_vacuum_on_a_2x2_mesh_through_Gamma_eV": [-7.52, -1.91]}, "D3's_part_of_heaped_less_flat_which_can_jump_with_coordination_eV": 0.22}, "lone_adatom": {"binding_against_the_free_atom_eV": {"r²SCAN+rVV10": 0.98, "PBEsol": 0.77, "rev-vdW-DF2": 0.69, "HSE06+D3(BJ)": 0.81}, "in_r²SCAN+rVV10": {"each_atom's_nearest_in_the_slab_ang": ["O 2.28"], "heights_over_the_clean_slab's_highest_atom_but_H_ang": [1.15], "largest_move_of_a_slab_atom_but_H_ang": 0.22, "bader_charge_e": 0.05, "atoms'_Hirshfeld_moments_muB": [0.6], "moment_of_the_cell_muB": 1.0, "highest_filled_and_lowest_empty_level_on_the_mesh_from_the_vacuum_eV": [-4.56, -3.37]}}, "free_atom's_unpaired_electrons": {"r²SCAN+rVV10": 1.0, "PBEsol": 1.0, "rev-vdW-DF2": 1.0, "HSE06+D3(BJ)": 1.0}, "bulk_metal_cohesive_energy_eV": {"r²SCAN+rVV10": 3.17, "PBEsol": 3.09, "rev-vdW-DF2": 2.77}, "clean_slab_in_r²SCAN+rVV10": {"band_edges_from_the_vacuum_on_a_2x2_mesh_through_Gamma_eV": [-6.84, -2.35]}, "other_runs": "Those of the lone adatom, the clean slab and the other references are in this pair's record of two atoms, and each smaller cluster's in its own.", "run_times": ["relaxations with a learned potential, and not DFT, 5 runs (112 atoms): 1 to 18 s each on one shared H100.", "search for a cluster's structures on the learned potential PET-MAD-S v1.6.0 (112 atoms): 1,130 s on 8 vCPUs (AMD EPYC).", "search for a cluster's structures on the learned potential PET-OMat-S v1.0.0 (112 atoms): 446 s on 8 vCPUs (Intel Xeon).", "r²SCAN+rVV10 points of a first look at a cluster, in the DFT code, 10 runs (112 atoms): 228 to 781 s each on 8 vCPUs (AMD EPYC, Intel Xeon).", "r²SCAN+rVV10 points of a first look at a cluster (first steps chosen on PET-MAD-S v1.6.0, corrected to them), in the DFT code, 6 runs (112 atoms): 265 to 567 s each on 8 vCPUs (AMD EPYC, Intel Xeon).", "r²SCAN+rVV10 points of a first look at a cluster (first steps chosen on PET-OMat-S v1.0.0, corrected to them), in the DFT code, 5 runs (112 atoms): 231 to 871 s each on 8 vCPUs (AMD EPYC, Intel Xeon).", "r²SCAN+rVV10 points that relax a cluster (first steps chosen on PET-OMat-S v1.0.0, corrected to them), in the DFT code, 2 runs (112 atoms): 125 to 307 s each on 8 vCPUs (AMD EPYC, Intel Xeon).", "r²SCAN+rVV10 points that relax a cluster, in the DFT code, 3 runs (112 atoms): 61 to 97 s each on 8 vCPUs (AMD EPYC).", "r²SCAN+rVV10 points that relax a cluster (first steps chosen on PET-MAD-S v1.6.0, corrected to them), in the DFT code, 3 runs (112 atoms): 125 to 308 s each on 8 vCPUs (AMD EPYC).", "r²SCAN+rVV10 points that relax a cluster, with the search for lower states (first steps chosen on PET-OMat-S v1.0.0, corrected to them), in the DFT code, 2 runs (112 atoms): 481 to 604 s each on 16 vCPUs (AMD EPYC, Intel Xeon 6975P-C).", "r²SCAN+rVV10 points that relax a cluster, with the search for lower states, in the DFT code, 2 runs (112 atoms): 563 to 680 s each on 16 vCPUs (AMD EPYC).", "PBEsol points that relax a cluster, with the search for lower states, in the DFT code (112 atoms): 252 s on 16 vCPUs (AMD EPYC).", "rev-vdW-DF2 points that relax a cluster, with the search for lower states, in the DFT code (112 atoms): 364 s on 16 vCPUs (AMD EPYC).", "HSE06+D3(BJ) single point of a cluster on its slab, with the search for lower states, in the DFT code (112 atoms): 92 s on one H200.", "r²SCAN+rVV10 single points of a cluster lifted off its slab, with the search for lower states, in the DFT code, 2 runs (4 atoms): 36 to 55 s each on 8 vCPUs (AMD EPYC).", "PBEsol points that relax a cluster, with the search for lower states (first steps chosen on PET-OMat-S v1.0.0, corrected to them), in the DFT code (112 atoms): 518 s on 16 vCPUs (Intel Xeon Platinum 8488C).", "rev-vdW-DF2 points that relax a cluster, with the search for lower states (first steps chosen on PET-OMat-S v1.0.0, corrected to them), in the DFT code (112 atoms): 515 s on 16 vCPUs (AMD EPYC).", "HSE06+D3(BJ) single point, with no result as it ran out of memory: 1,724 s on 32 vCPUs (AMD EPYC).", "HSE06+D3(BJ) single point of a cluster on its slab, with the search for lower states, in the DFT code (112 atoms): 4,699 s on 60 vCPUs (Intel Xeon)."]}